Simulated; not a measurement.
{"material": "Pbca ZnSb(001) on Pmn2₁ Cu₂CdSiS₄(010)", "family": "junctions of semiconductors and insulators", "design": {"substrate": "Cu2CdSiS4", "film": "ZnSb", "fit": 1}, "method": "One abrupt interface between two stoichiometric slabs in vacuum, at 0 K, with the film strained to the substrate. Indices are on the axes of each space group's standard setting. Each crystal was relaxed beforehand in r²SCAN+rVV10 in VASP. The learned potential PET-MAD ranked its faces and endings, and with D3 chose the arrangement, and but for magnetic metals and some other magnets set the film's thinning and inner displacements and each slab's far face, which DFT holds as they are. r²SCAN+rVV10 in our DFT code (PAW, 480 eV, dipole correction) relaxed up to 6 Å on each side of the interface, and the same atoms of each slab alone, for up to three pairs of endings. The values are those of the pair with the highest work of separation less the cost of its two cuts, which is the potential's less what the bare slabs gain in DFT. Band edges are those of the unstrained bulk crystals in HSE06, plus any spin–orbit shift, lined up by the atoms' potentials in each slab's middle, and followed to the interface along any field there. The spin–orbit shifts of Cu₂CdSiS₄ and ZnSb are from r²SCAN in VASP.", "check_against_measurements": {"summary": "The valence offsets were compared with published measurements on 103 pairs, whatever face was measured, and the conduction offsets on 40, many of them derived from measured gaps. They were 0.91 and 0.93 eV off (root mean square). Half of the valence offsets were within 0.38 eV, but 19 missed by over 1 eV, and the worst by 3.9 eV. Sorted afterwards, those with a face that is said to be made neutral by a partly filled plane, or with a warning of a field, did no better than predicting no change, and those with a gap of over 6 eV were about 1.2 eV off. The work and the dipole are unchecked. About a fifth of the library was added after this comparison: most of its magnets, ordered alloys and semimetals, every crystal of over 24 atoms, and those with Pr, Nd or a noble gas.", "properties": {"valence offset": {"bar": "missed, with a mean error in a change of 0.92 eV, against a bar of 0.35 and 1.76 for predicting no change", "least_change_taken_as_resolved": "0.95 eV"}, "conduction offset": {"bar": "missed, with a mean error in a change of 0.70 eV, against a bar of 0.35 and 1.42 for predicting no change", "least_change_taken_as_resolved": "0.95 eV"}}}, "warnings": ["Nothing tests how far the two crystals would react in time, or whether this interface could be grown. Other faces, endings or oxygen contents can give very different values."], "caution": "Some of these results are doubtful; see the notes after them.", "substrate": {"formula": "Cu2CdSiS4", "space_group": "Pmn2_1", "lattice_lengths_A": [7.579, 6.415, 6.223], "face": "(010)", "cells_in_the_ending": 1, "outer_planes_before_relaxing": "Cu₂S₂, SiS at 0.9 Å, CdS at 1.2 Å", "on_the_relaxed_bare_face": "each element's outermost atom lies at a depth of 0.0 Å for S, 0.7 Å for Cu, 1.0 Å for Si and 1.2 Å for Cd", "hse06_gap_eV": 2.36, "r2scan_rvv10_gap_without_spin_orbit_coupling_eV": 1.44, "spin_orbit_coupling_included": true, "bare_ionisation_energy_eV": 5.95, "bare_electron_affinity_eV": 3.59}, "film": {"formula": "ZnSb", "space_group": "Pbca", "lattice_lengths_A": [6.194, 7.691, 8.097], "face": "(001)", "cells_in_the_ending": 1, "outer_planes_before_relaxing": "Zn₂Sb₂, Zn₂Sb₂ at 2.0 Å", "on_the_relaxed_bare_face": "each element's outermost atom lies at a depth of 0.0 Å for Sb and 0.9 Å for Zn", "note": "The lattice lengths are the unstrained crystal's, and the bare levels the strained film's.", "hse06_gap_eV": 0.57, "r2scan_rvv10_gap_without_spin_orbit_coupling_eV": 0.43, "spin_orbit_coupling_included": true, "bare_ionisation_energy_eV": 4.55, "bare_electron_affinity_eV": 3.97}, "fit": "1 cell of ZnSb(001) on 1 of Cu₂CdSiS₄(010), with [100] along [001], in 47.2 Å² and 112 atoms; the film is strained by +0.5% and −1.5% in the plane and +0.4% along its normal", "values": {"valence_offset_eV": 1.58, "conduction_offset_eV": -0.2, "work_of_separation_J_per_m2": 0.59, "shortest_distance_across_A": 2.51, "interface_dipole_eV": 0.18, "alignment": "straddling (type I), with the lower conduction edge in ZnSb and the higher valence edge in ZnSb"}, "standard_errors": {}, "definitions": {"valence_offset_eV": "The film's valence edge less the substrate's.", "conduction_offset_eV": "The film's conduction edge less the substrate's.", "work_of_separation_J_per_m2": "The energy to part the interface into two relaxed slabs, with the film still strained.", "shortest_distance_across_A": "The shortest distance between an atom of the substrate and one of the film.", "interface_dipole_eV": "How far joining raises the film's levels against the substrate's, from where a common vacuum level puts them."}, "search": ["the learned potential PET-MAD, with D3's dispersion, relaxed 32 placings, and has a work of separation of 0.65 J/m² for this one", "Cu₂CdSiS₄ ends, before relaxing and in one cell of its face, in Cu₂S₂, SiS at 0.9 Å, CdS at 1.2 Å", "ZnSb ends, before relaxing and in one cell of its face, in Zn₂Sb₂, Zn₂Sb₂ at 2.0 Å"], "other_endings": [], "bonding": "shortest distance across 2.51 Å (Zn–S, the film's atom first); contacts within 1.17 times their covalent radii and 0.7 Å of both atoms' shortest: Zn–S 4.2 per nm² at 2.51–2.55 Å, Sb–Cu 4.2 per nm² at 2.56–2.59 Å, Zn–Cu 2.1 per nm² at 2.62 Å", "structure": {"cell_A": [[6.223, 0.0, 0.0], [0.0, 7.579, 0.0], [0.0, 0.0, 61.44]], "symbols": "S S Cu Cu S Si Cd S S Cd Si S Cu Cu S S S S Cu Cu S Si Cd S S Cd Si S Cu Cu S S S S Cu Cu S Si Cd S S Cd Si S Cu Cu S S S S Cu Cu S Si Cd S S Cd Si S Cu Cu S S Zn Zn Sb Sb Sb Sb Zn Zn Zn Zn Sb Sb Sb Sb Zn Zn Zn Zn Sb Sb Sb Sb Zn Zn Zn Zn Sb Sb Sb Sb Zn Zn Zn Zn Sb Sb Sb Sb Zn Zn Zn Zn Sb Sb Sb Sb Zn Zn", "substrate_atoms": 64, "positions_from_the_learned_potential_A": [[0.82, 1.71, 6.69], [0.82, 5.88, 6.69], [2.9, 1.84, 7.43], [2.9, 5.73, 7.43], [4.14, 7.58, 7.44], [0.07, 0.0, 7.71], [0.12, 3.8, 7.94], [3.76, 3.79, 8.1], [0.58, 0.0, 9.81], [3.13, 0.0, 9.85], [3.16, 3.79, 10.15], [1.02, 3.79, 10.32], [0.01, 1.86, 11.0], [0.01, 5.73, 11.0], [3.96, 2.07, 11.13], [3.96, 5.52, 11.13], [0.84, 1.7, 13.15], [0.84, 5.88, 13.15], [3.11, 1.91, 13.26], [3.11, 5.67, 13.26], [4.13, 0.0, 13.99], [0.04, 0.0, 14.18], [0.02, 3.79, 14.37], [3.71, 3.79, 14.44], [0.59, 0.0, 16.25], [3.13, 0.0, 16.32], [3.15, 3.79, 16.51], [1.02, 3.79, 16.69], [6.22, 1.88, 17.42], [6.22, 5.7, 17.42], [3.95, 2.09, 17.53], [3.95, 5.49, 17.53], [0.84, 1.7, 19.57], [0.84, 5.88, 19.57], [3.11, 1.91, 19.68], [3.11, 5.67, 19.68], [4.13, 0.0, 20.41], [0.04, 0.0, 20.59], [0.02, 3.79, 20.78], [3.71, 3.79, 20.85], [0.59, 0.0, 22.66], [3.13, 0.0, 22.73], [3.15, 3.79, 22.92], [1.02, 3.79, 23.11], [6.22, 1.88, 23.84], [6.22, 5.7, 23.84], [3.95, 2.09, 23.95], [3.95, 5.49, 23.95], [0.86, 1.65, 25.98], [0.84, 5.87, 25.96], [3.13, 1.96, 26.1], [3.1, 5.68, 26.06], [4.12, 0.01, 26.8], [0.02, 7.55, 27.0], [0.04, 3.76, 27.09], [3.73, 3.84, 27.25], [0.56, 7.48, 29.09], [3.09, 0.14, 29.09], [3.17, 3.84, 29.32], [1.04, 3.72, 29.44], [0.2, 1.81, 30.37], [6.17, 5.61, 30.28], [4.09, 2.16, 30.29], [3.81, 5.6, 30.36], [2.43, 2.61, 53.81], [5.15, 6.4, 53.81], [3.11, 4.89, 54.75], [4.48, 1.1, 54.75], [1.35, 6.0, 52.84], [0.01, 2.2, 52.84], [2.93, 0.46, 52.56], [4.66, 4.25, 52.56], [5.67, 0.75, 50.72], [1.92, 4.55, 50.73], [4.42, 6.0, 50.55], [3.17, 2.21, 50.55], [0.02, 4.75, 48.8], [1.35, 0.96, 48.79], [5.1, 2.38, 48.66], [2.48, 6.17, 48.66], [1.99, 2.38, 46.64], [5.6, 6.17, 46.64], [3.13, 4.75, 46.51], [4.46, 0.96, 46.51], [1.35, 5.98, 44.73], [0.02, 2.19, 44.73], [2.5, 0.77, 44.59], [5.1, 4.56, 44.59], [5.61, 0.77, 42.58], [1.99, 4.56, 42.58], [4.46, 5.98, 42.44], [3.13, 2.19, 42.44], [0.02, 4.75, 40.67], [1.35, 0.96, 40.66], [5.1, 2.38, 40.53], [2.48, 6.17, 40.53], [1.99, 2.38, 38.51], [5.6, 6.17, 38.52], [3.13, 4.75, 38.38], [4.46, 0.96, 38.38], [1.34, 5.99, 36.62], [0.02, 2.19, 36.61], [2.5, 0.78, 36.45], [5.11, 4.56, 36.48], [5.67, 0.71, 34.5], [2.03, 4.51, 34.54], [4.45, 5.99, 34.33], [3.11, 2.15, 34.24], [0.11, 4.75, 32.69], [1.26, 0.86, 32.53], [5.16, 2.44, 32.56], [2.49, 6.1, 32.44]], "relaxed_positions_A": [[0.82, 1.71, 6.69], [0.82, 5.88, 6.69], [2.9, 1.84, 7.43], [2.9, 5.73, 7.43], [4.14, 7.58, 7.44], [0.07, 0.0, 7.71], [0.12, 3.8, 7.94], [3.76, 3.79, 8.1], [0.58, 0.0, 9.81], [3.13, 0.0, 9.85], [3.16, 3.79, 10.15], [1.02, 3.79, 10.32], [0.01, 1.86, 11.0], [0.01, 5.73, 11.0], [3.96, 2.07, 11.13], [3.96, 5.52, 11.13], [0.84, 1.7, 13.15], [0.84, 5.88, 13.15], [3.11, 1.91, 13.26], [3.11, 5.67, 13.26], [4.13, 0.0, 13.99], [0.04, 0.0, 14.18], [0.02, 3.79, 14.37], [3.71, 3.79, 14.44], [0.59, 0.0, 16.25], [3.13, 0.0, 16.32], [3.15, 3.79, 16.51], [1.02, 3.79, 16.69], [6.22, 1.88, 17.42], [6.22, 5.7, 17.42], [3.95, 2.09, 17.53], [3.95, 5.49, 17.53], [0.84, 1.7, 19.57], [0.84, 5.88, 19.57], [3.11, 1.91, 19.68], [3.11, 5.67, 19.68], [4.13, 0.0, 20.41], [0.04, 0.0, 20.59], [0.02, 3.79, 20.78], [3.71, 3.79, 20.85], [0.59, 0.0, 22.66], [3.13, 0.0, 22.73], [3.15, 3.79, 22.92], [1.02, 3.79, 23.11], [6.22, 1.88, 23.84], [6.22, 5.7, 23.84], [3.95, 2.09, 23.95], [3.95, 5.49, 23.95], [0.85, 1.65, 25.98], [0.83, 5.86, 25.96], [3.12, 1.94, 26.11], [3.1, 5.69, 26.08], [4.11, 0.01, 26.83], [0.02, 7.54, 27.01], [0.02, 3.76, 27.13], [3.72, 3.83, 27.26], [0.56, 7.47, 29.09], [3.08, 0.15, 29.15], [3.16, 3.83, 29.33], [1.03, 3.7, 29.43], [0.2, 1.79, 30.39], [6.15, 5.6, 30.29], [4.08, 2.17, 30.33], [3.8, 5.6, 30.37], [2.44, 2.59, 53.83], [5.17, 6.38, 53.82], [3.13, 4.87, 54.77], [4.49, 1.09, 54.77], [1.37, 5.98, 52.86], [0.02, 2.19, 52.86], [2.94, 0.45, 52.58], [4.67, 4.23, 52.58], [5.69, 0.74, 50.74], [1.94, 4.53, 50.75], [4.43, 5.98, 50.57], [3.19, 2.19, 50.57], [0.04, 4.73, 48.81], [1.37, 0.94, 48.81], [5.12, 2.36, 48.68], [2.5, 6.15, 48.67], [2.01, 2.36, 46.66], [5.62, 6.15, 46.66], [3.15, 4.73, 46.53], [4.48, 0.94, 46.52], [1.36, 5.96, 44.75], [0.04, 2.17, 44.75], [2.51, 0.75, 44.61], [5.12, 4.54, 44.61], [5.62, 0.75, 42.59], [2.0, 4.54, 42.6], [4.47, 5.96, 42.46], [3.15, 2.17, 42.46], [0.04, 4.73, 40.69], [1.37, 0.94, 40.68], [5.12, 2.36, 40.55], [2.5, 6.15, 40.55], [2.01, 2.36, 38.53], [5.62, 6.15, 38.53], [3.15, 4.73, 38.4], [4.48, 0.94, 38.4], [1.39, 6.0, 36.65], [0.02, 2.21, 36.64], [2.52, 0.8, 36.45], [5.12, 4.58, 36.49], [5.69, 0.74, 34.52], [2.05, 4.55, 34.54], [4.49, 6.01, 34.36], [3.1, 2.18, 34.26], [0.14, 4.78, 32.7], [1.28, 0.87, 32.55], [5.2, 2.47, 32.6], [2.5, 6.12, 32.46]], "largest_force_eV_per_A": 0.015}, "notes_on_the_results": {"warnings": ["The comparison with measurements had no search of the whole zone, and took every spin–orbit shift from r²SCAN, so it doesn't test how the edges of ZnSb are found here."]}, "run_times": ["structure search with the learned potential PET-MAD and D3 (112 atoms): 181 s on 16 vCPUs (AMD EPYC).", "r²SCAN+rVV10 potentials and edges of a bulk crystal in our DFT code, 2 runs (16 atoms): 7 to 8 s each on 16 vCPUs (AMD EPYC).", "HSE06 band edges of a bulk crystal in our DFT code, 2 runs (16 atoms): 22 to 23 s each on 16 vCPUs (AMD EPYC).", "r²SCAN+rVV10 relaxation of a slab in our DFT code, 3 runs (48 to 112 atoms): 37 to 470 s each on 16 vCPUs (AMD EPYC, Intel Xeon).", "r²SCAN+rVV10 single point of a slab in our DFT code, 3 runs (48 to 112 atoms): 27 to 727 s each on 16 vCPUs (AMD EPYC, Intel Xeon).", "HSE06 band edges of Cu₂CdSiS₄, at listed points and over the zone, in our DFT code (16 atoms): 16 s on 16 vCPUs (AMD EPYC).", "HSE06 band edges of ZnSb, at listed points and over the zone, in our DFT code (16 atoms): 21 s on 16 vCPUs (AMD EPYC)."]}